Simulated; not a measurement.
{"material": "R-3m Bi(01-12) on Pna2₁ ZnSiN₂(010)", "family": "metals on semiconductors and insulators", "design": {"substrate": "ZnSiN2", "film": "Bi", "fit": 1}, "method": "One abrupt interface between two stoichiometric slabs in vacuum, at 0 K, with the film strained to the substrate. Indices are on the axes of each space group's standard setting. Each crystal was relaxed beforehand in r²SCAN+rVV10 in VASP. The learned potential PET-MAD ranked its faces and endings, and with D3 chose the arrangement, and but for magnetic metals and some other magnets set the film's thinning and inner displacements and each slab's far face, which DFT holds as they are. r²SCAN+rVV10 in our DFT code (PAW, 480 eV, dipole correction) relaxed up to 6 Å on each side of the interface, and the same atoms of each slab alone, for up to three pairs of endings. The values are those of the pair with the highest work of separation less the cost of its two cuts, which is the potential's less what the bare slabs gain in DFT. Band edges are those of the unstrained bulk crystals in HSE06, plus any spin–orbit shift from r²SCAN in VASP, lined up by the atoms' potentials in each slab's middle, and followed to the interface along any field there.", "check_against_measurements": {"summary": "The barriers were compared with published measurements on 249 pairs, whatever face was measured and with a pair's two barriers related by its measured gap, and were 0.45 eV off for electrons and 0.53 for holes (root mean square), with the largest misses on wide gaps. Their differences between two substrates under one metal beat predicting none, though for electrons only narrowly without the gaps of over 5 eV, but those between two metals on one substrate didn't: they were 0.44 eV off against 0.38, though 70% of those measured at 0.2 eV or more had the right sign. The works were compared with those of 62 pairs, mostly from liquid drops on ceramics or glass and then raised by 28% (the median by which the solid metals' calculated surface energies exceed their liquids' measured surface tensions), and were 0.76 J/m² too high on average, most of all on nitrides, SiC and diamond, and their differences were worse than predicting none (1.04 against 0.54 J/m²). The dipole is unchecked. Where two metals' barriers were calculated to differ by 0.65 eV or more, the measured difference was typically a third of that, so a ranking of metals is the calculation's, and may not hold in real contacts. The 25 electron barriers that were calculated at 0.6 eV or less, with 1.5 eV or more for holes, were 0.5 eV too low on average. About a fifth of the library was added after this comparison: most of its magnets, ordered alloys and semimetals, every crystal of over 24 atoms, and those with Pr, Nd or a noble gas. Eleven electron barriers with those metals, seven of them Cr's, were then 0.77 eV off, or 0.43 without Cr on BN, which was 2.2 eV too low. Three more were stopped unfinished.", "properties": {"electron barrier": {"bar": "missed, with an error in a change of substrate of 0.63 eV, against a bar of 0.40 and 1.31 for predicting no change", "least_change_taken_as_resolved": "0.65 eV"}, "hole barrier": {"bar": "missed, with an error in a change of substrate of 0.80 eV, against a bar of 0.40 and 1.71 for predicting no change", "least_change_taken_as_resolved": "0.8 eV"}}, "failed": {"a barrier's change between two metals on one substrate": "an error of 0.44 eV, against a bar of 0.40 and 0.38 for predicting no change", "work of separation": "an error in a change of 1.04 J/m², against a bar of 0.45 and 0.54 for predicting no change"}}, "known_limit": "Against measurements of liquid metals on crystals with a gap, this method's works of separation did worse than predicting no change. They are those of ideal, clean faces, and can be many times the measured ones, above all on diamond, SiC and nitrides.", "warnings": ["So thin a slab of Bi(01-12) tends to pair its four planes into two bilayers, and then lacks the bulk's interior.", "Nothing tests how far the two crystals would react in time, or whether this interface could be grown. Other faces, endings or oxygen contents can give very different values."], "caution": "Some of these results are doubtful; see the notes after them.", "substrate": {"formula": "ZnSiN2", "space_group": "Pna2_1", "lattice_lengths_A": [5.229, 6.244, 5.019], "face": "(010)", "cells_in_the_ending": 1, "outer_planes_before_relaxing": "ZnSiN, N at 0.3 Å, ZnSiN at 1.7 Å, N at 1.9 Å", "on_the_relaxed_bare_face": "each element's outermost atom lies at a depth of 0.0 Å for N, 0.3 Å for Zn and 0.5 Å for Si", "hse06_gap_eV": 4.88, "r2scan_rvv10_gap_without_spin_orbit_coupling_eV": 3.86, "spin_orbit_coupling_included": true, "bare_ionisation_energy_eV": 7.28, "bare_electron_affinity_eV": 2.4}, "film": {"formula": "Bi", "space_group": "R-3m", "lattice_lengths_A": [4.524, 4.524, 12.052], "face": "(01-12)", "cells_in_the_ending": 1, "outer_planes_before_relaxing": "Bi₂, Bi₂ at 3.4 Å", "note": "The lattice lengths are the unstrained crystal's, and the bare levels the strained film's.", "bare_work_function_eV": 3.95}, "fit": "5 cells of Bi(01-12) on 4 of ZnSiN₂(010), with [4-3-11] along [001], in 105.0 Å² and 232 atoms; the film is strained by +0.7% and −3.9% in the plane and +1.1% along its normal", "values": {"electron_barrier_eV": 2.37, "hole_barrier_eV": 2.51, "work_of_separation_J_per_m2": 0.57, "shortest_distance_across_A": 2.38, "interface_dipole_eV": -0.82}, "standard_errors": {}, "definitions": {"electron_barrier_eV": "The substrate's conduction edge less the Fermi level.", "hole_barrier_eV": "The Fermi level less the substrate's valence edge.", "work_of_separation_J_per_m2": "The energy to part the interface into two relaxed slabs, with the film still strained.", "shortest_distance_across_A": "The shortest distance between an atom of the substrate and one of the film.", "interface_dipole_eV": "How far joining raises the film's levels against the substrate's, from where a common vacuum level puts them."}, "search": ["the learned potential PET-MAD, with D3's dispersion, relaxed 64 placings of 2 pairs of endings, and has a work of separation of 0.61 J/m² for this one", "ZnSiN₂ ends, before relaxing and in one cell of its face, in ZnSiN, N at 0.3 Å, ZnSiN at 1.7 Å, N at 1.9 Å", "Bi ends, before relaxing and in one cell of its face, in Bi₂, Bi₂ at 3.4 Å"], "other_endings": ["in the same DFT with ZnSiN₂ ending in another arrangement of the same planes, which ranks 0.07 J/m² behind: electron barrier 2.41 eV, hole barrier 2.47 eV, dipole −0.82 eV and work of separation 0.59 J/m², with a bare ionisation energy of 7.25 eV for ZnSiN₂ and Bi–N nearest across (its joined cell's furthest atom, of Bi, moved 0.51 Å)"], "bonding": "shortest distance across 2.38 Å (Bi–N, the film's atom first); contacts within 1.17 times their covalent radii and 0.7 Å of both atoms' shortest: Bi–N 1.0 per nm² at 2.38 Å, Bi–Si 1.9 per nm² at 2.76–2.78 Å, Bi–Zn 1.0 per nm² at 3.01 Å", "structure": {"cell_A": [[10.037, 0.0, 0.0], [0.0, 10.458, 0.0], [0.0, 0.0, 43.2]], "symbols": "N Si Zn N N Zn Si N N Si Zn N N Zn Si N N Si Zn N N Zn Si N N Si Zn N N Zn Si N N Si Zn N N Zn Si N N Si Zn N N Zn Si N N Si Zn N N Zn Si N N Si Zn N N Zn Si N N Si Zn N N Zn Si N N Si Zn N N Zn Si N N Si Zn N N Zn Si N N Si Zn N N Zn Si N N Si Zn N N Zn Si N N Si Zn N N Zn Si N N Si Zn N N Zn Si N N Si Zn N N Zn Si N N Si Zn N N Zn Si N N Si Zn N N Zn Si N N Si Zn N N Zn Si N N Si Zn N N Zn Si N N Si Zn N N Zn Si N N Si Zn N N Zn Si N N Si Zn N N Zn Si N N Si Zn N N Zn Si N Bi Bi Bi Bi Bi Bi Bi Bi Bi Bi Bi Bi Bi Bi Bi Bi Bi Bi Bi Bi Bi Bi Bi Bi Bi Bi Bi Bi Bi Bi Bi Bi Bi Bi Bi Bi Bi Bi Bi Bi", "substrate_atoms": 192, "positions_from_the_learned_potential_A": [[3.02, 2.12, 6.71], [2.42, 0.68, 7.22], [9.92, 2.08, 7.0], [0.8, 0.33, 7.11], [3.3, 4.92, 8.3], [2.5, 3.09, 8.39], [5.04, 4.84, 8.46], [0.48, 3.18, 8.64], [0.47, 0.56, 9.88], [5.01, 2.24, 10.04], [2.51, 0.45, 10.08], [3.27, 2.33, 10.18], [0.77, 2.91, 11.44], [10.04, 4.79, 11.6], [2.5, 2.99, 11.59], [2.99, 4.67, 11.76], [2.99, 2.05, 12.99], [2.51, 0.38, 13.15], [0.0, 2.18, 13.16], [0.77, 0.29, 13.32], [3.28, 4.94, 14.55], [2.51, 3.05, 14.71], [5.02, 4.85, 14.72], [0.48, 3.18, 14.88], [0.48, 0.56, 16.11], [5.02, 2.23, 16.27], [2.51, 0.44, 16.28], [3.28, 2.32, 16.44], [0.77, 2.91, 17.67], [0.0, 4.79, 17.83], [2.51, 2.99, 17.84], [2.99, 4.67, 18.0], [2.98, 2.05, 19.23], [2.5, 0.38, 19.4], [0.0, 2.18, 19.39], [0.77, 0.29, 19.56], [3.27, 4.94, 20.8], [2.51, 3.06, 20.94], [5.01, 4.85, 20.96], [0.47, 3.18, 21.1], [0.48, 0.56, 22.36], [5.03, 2.23, 22.51], [2.51, 0.48, 22.56], [3.3, 2.32, 22.7], [0.78, 2.93, 23.86], [10.01, 4.72, 24.0], [2.45, 3.12, 23.97], [2.98, 4.72, 24.22], [3.02, 7.35, 6.71], [2.42, 5.9, 7.22], [9.92, 7.31, 7.0], [0.8, 5.56, 7.11], [3.3, 10.15, 8.3], [2.5, 8.32, 8.39], [5.04, 10.07, 8.46], [0.48, 8.41, 8.64], [0.47, 5.79, 9.88], [5.01, 7.47, 10.04], [2.51, 5.68, 10.08], [3.27, 7.56, 10.18], [0.77, 8.14, 11.44], [10.04, 10.02, 11.6], [2.5, 8.22, 11.59], [2.99, 9.89, 11.76], [2.99, 7.28, 12.99], [2.51, 5.61, 13.15], [0.0, 7.41, 13.16], [0.77, 5.52, 13.32], [3.28, 10.17, 14.55], [2.51, 8.28, 14.71], [5.02, 10.08, 14.72], [0.48, 8.41, 14.88], [0.48, 5.79, 16.11], [5.02, 7.46, 16.27], [2.51, 5.67, 16.28], [3.28, 7.55, 16.44], [0.77, 8.13, 17.67], [0.0, 10.02, 17.83], [2.51, 8.22, 17.84], [2.99, 9.89, 18.0], [2.99, 7.27, 19.23], [2.51, 5.6, 19.4], [10.03, 7.4, 19.39], [0.77, 5.52, 19.56], [3.27, 10.17, 20.81], [2.5, 8.29, 20.89], [5.02, 10.08, 20.96], [0.47, 8.4, 21.1], [0.48, 5.8, 22.35], [5.05, 7.47, 22.52], [2.49, 5.68, 22.55], [3.3, 7.52, 22.67], [0.81, 8.2, 23.86], [9.94, 9.99, 24.05], [2.44, 8.51, 23.73], [3.05, 9.95, 24.25], [8.04, 2.12, 6.71], [7.44, 0.68, 7.22], [4.9, 2.08, 7.0], [5.82, 0.33, 7.11], [8.31, 4.92, 8.3], [7.52, 3.09, 8.39], [0.02, 4.84, 8.46], [5.5, 3.18, 8.64], [5.49, 0.56, 9.88], [10.03, 2.24, 10.04], [7.53, 0.45, 10.08], [8.29, 2.33, 10.18], [5.78, 2.91, 11.44], [5.02, 4.79, 11.6], [7.52, 2.99, 11.59], [8.0, 4.67, 11.76], [8.0, 2.05, 12.99], [7.52, 0.38, 13.15], [5.02, 2.18, 13.16], [5.79, 0.29, 13.32], [8.3, 4.94, 14.55], [7.53, 3.05, 14.71], [10.03, 4.85, 14.72], [5.49, 3.18, 14.88], [5.49, 0.56, 16.11], [10.03, 2.23, 16.27], [7.53, 0.44, 16.28], [8.3, 2.32, 16.44], [5.79, 2.91, 17.67], [5.02, 4.79, 17.83], [7.52, 2.99, 17.84], [8.0, 4.67, 18.0], [8.01, 2.04, 19.23], [7.52, 0.37, 19.4], [5.01, 2.18, 19.39], [5.79, 0.29, 19.56], [8.29, 4.94, 20.8], [7.52, 3.06, 20.89], [10.03, 4.85, 20.95], [5.49, 3.17, 21.1], [5.5, 0.57, 22.35], [0.02, 2.23, 22.51], [7.52, 0.44, 22.55], [8.31, 2.29, 22.66], [5.82, 2.98, 23.85], [4.92, 4.76, 24.06], [7.45, 3.28, 23.71], [8.07, 4.72, 24.22], [8.04, 7.35, 6.71], [7.44, 5.9, 7.22], [4.9, 7.31, 7.0], [5.82, 5.56, 7.11], [8.31, 10.15, 8.3], [7.52, 8.32, 8.39], [0.02, 10.07, 8.46], [5.5, 8.41, 8.64], [5.49, 5.79, 9.88], [10.03, 7.47, 10.04], [7.53, 5.68, 10.08], [8.29, 7.56, 10.18], [5.78, 8.14, 11.44], [5.02, 10.02, 11.6], [7.52, 8.22, 11.59], [8.0, 9.89, 11.76], [8.0, 7.28, 12.99], [7.52, 5.61, 13.15], [5.02, 7.41, 13.16], [5.79, 5.52, 13.32], [8.3, 10.17, 14.55], [7.53, 8.28, 14.71], [10.03, 10.08, 14.72], [5.49, 8.41, 14.88], [5.49, 5.79, 16.11], [10.03, 7.46, 16.27], [7.53, 5.67, 16.28], [8.3, 7.55, 16.44], [5.79, 8.13, 17.67], [5.02, 10.02, 17.83], [7.52, 8.22, 17.84], [8.0, 9.89, 18.0], [8.0, 7.28, 19.24], [7.52, 5.61, 19.4], [5.02, 7.41, 19.39], [5.79, 5.52, 19.56], [8.29, 10.17, 20.8], [7.53, 8.29, 20.94], [10.03, 10.08, 20.95], [5.5, 8.4, 21.11], [5.5, 5.79, 22.37], [0.01, 7.46, 22.52], [7.52, 5.73, 22.56], [8.32, 7.55, 22.72], [5.81, 8.17, 23.88], [4.97, 9.96, 24.01], [7.49, 8.38, 23.98], [8.01, 9.96, 24.24], [5.83, 3.78, 36.49], [2.79, 2.41, 36.25], [2.81, 2.64, 33.2], [5.79, 3.41, 33.36], [1.81, 5.64, 29.81], [2.81, 2.25, 29.92], [2.9, 2.39, 26.67], [5.89, 3.23, 26.92], [7.84, 7.97, 36.49], [4.8, 6.59, 36.25], [4.82, 6.82, 33.2], [7.79, 7.6, 33.36], [3.84, 9.86, 30.03], [4.8, 6.41, 29.64], [4.92, 6.74, 26.59], [7.94, 7.46, 26.71], [9.85, 1.69, 36.49], [6.81, 0.32, 36.25], [6.83, 0.55, 33.2], [9.8, 1.32, 33.36], [5.84, 3.58, 29.95], [6.8, 0.17, 29.66], [6.95, 0.34, 26.44], [9.96, 1.2, 26.77], [1.82, 5.88, 36.49], [8.82, 4.5, 36.25], [8.83, 4.73, 33.2], [1.77, 5.51, 33.36], [7.79, 7.81, 29.96], [8.87, 4.34, 29.89], [8.82, 4.58, 26.8], [1.98, 5.33, 26.39], [3.82, 10.06, 36.49], [0.79, 8.69, 36.25], [0.8, 8.91, 33.2], [3.78, 9.69, 33.36], [9.84, 1.48, 29.85], [0.78, 8.47, 29.95], [0.83, 8.74, 26.94], [3.8, 9.6, 26.92]], "relaxed_positions_A": [[3.02, 2.12, 6.71], [2.42, 0.68, 7.22], [9.92, 2.08, 7.0], [0.8, 0.33, 7.11], [3.3, 4.92, 8.3], [2.5, 3.09, 8.39], [5.04, 4.84, 8.46], [0.48, 3.18, 8.64], [0.47, 0.56, 9.88], [5.01, 2.24, 10.04], [2.51, 0.45, 10.08], [3.27, 2.33, 10.18], [0.77, 2.91, 11.44], [10.04, 4.79, 11.6], [2.5, 2.99, 11.59], [2.99, 4.67, 11.76], [2.99, 2.05, 12.99], [2.51, 0.38, 13.15], [0.0, 2.18, 13.16], [0.77, 0.29, 13.32], [3.28, 4.94, 14.55], [2.51, 3.05, 14.71], [5.02, 4.85, 14.72], [0.48, 3.18, 14.88], [0.48, 0.56, 16.11], [5.02, 2.23, 16.27], [2.51, 0.44, 16.28], [3.28, 2.32, 16.44], [0.77, 2.91, 17.67], [0.0, 4.79, 17.83], [2.51, 2.99, 17.84], [2.99, 4.67, 18.0], [2.98, 2.05, 19.23], [2.51, 0.38, 19.4], [0.0, 2.17, 19.39], [0.77, 0.29, 19.56], [3.28, 4.94, 20.8], [2.51, 3.06, 20.96], [5.01, 4.85, 20.96], [0.47, 3.17, 21.1], [0.49, 0.55, 22.36], [5.02, 2.24, 22.52], [2.51, 0.49, 22.58], [3.3, 2.33, 22.71], [0.79, 2.92, 23.87], [10.02, 4.72, 23.98], [2.47, 3.09, 24.03], [2.97, 4.72, 24.23], [3.02, 7.35, 6.71], [2.42, 5.9, 7.22], [9.92, 7.31, 7.0], [0.8, 5.56, 7.11], [3.3, 10.15, 8.3], [2.5, 8.32, 8.39], [5.04, 10.07, 8.46], [0.48, 8.41, 8.64], [0.47, 5.79, 9.88], [5.01, 7.47, 10.04], [2.51, 5.68, 10.08], [3.27, 7.56, 10.18], [0.77, 8.14, 11.44], [10.04, 10.02, 11.6], [2.5, 8.22, 11.59], [2.99, 9.89, 11.76], [2.99, 7.28, 12.99], [2.51, 5.61, 13.15], [0.0, 7.41, 13.16], [0.77, 5.52, 13.32], [3.28, 10.17, 14.55], [2.51, 8.28, 14.71], [5.02, 10.08, 14.72], [0.48, 8.41, 14.88], [0.48, 5.79, 16.11], [5.02, 7.46, 16.27], [2.51, 5.67, 16.28], [3.28, 7.55, 16.44], [0.77, 8.13, 17.67], [0.0, 10.02, 17.83], [2.51, 8.22, 17.84], [2.99, 9.89, 18.0], [2.99, 7.28, 19.22], [2.51, 5.61, 19.4], [10.03, 7.41, 19.39], [0.77, 5.52, 19.55], [3.28, 10.17, 20.8], [2.51, 8.28, 20.91], [5.02, 10.08, 20.96], [0.47, 8.4, 21.1], [0.49, 5.8, 22.34], [5.06, 7.47, 22.53], [2.5, 5.68, 22.55], [3.31, 7.53, 22.67], [0.82, 8.2, 23.85], [9.95, 10.0, 24.09], [2.45, 8.5, 23.76], [3.07, 9.95, 24.26], [8.04, 2.12, 6.71], [7.44, 0.68, 7.22], [4.9, 2.08, 7.0], [5.82, 0.33, 7.11], [8.31, 4.92, 8.3], [7.52, 3.09, 8.39], [0.02, 4.84, 8.46], [5.5, 3.18, 8.64], [5.49, 0.56, 9.88], [10.03, 2.24, 10.04], [7.53, 0.45, 10.08], [8.29, 2.33, 10.18], [5.78, 2.91, 11.44], [5.02, 4.79, 11.6], [7.52, 2.99, 11.59], [8.0, 4.67, 11.76], [8.0, 2.05, 12.99], [7.52, 0.38, 13.15], [5.02, 2.18, 13.16], [5.79, 0.29, 13.32], [8.3, 4.94, 14.55], [7.53, 3.05, 14.71], [10.03, 4.85, 14.72], [5.49, 3.18, 14.88], [5.49, 0.56, 16.11], [10.03, 2.23, 16.27], [7.53, 0.44, 16.28], [8.3, 2.32, 16.44], [5.79, 2.91, 17.67], [5.02, 4.79, 17.83], [7.52, 2.99, 17.84], [8.0, 4.67, 18.0], [8.01, 2.04, 19.22], [7.53, 0.37, 19.4], [5.01, 2.18, 19.39], [5.79, 0.29, 19.56], [8.29, 4.94, 20.81], [7.52, 3.05, 20.9], [10.03, 4.85, 20.95], [5.49, 3.17, 21.1], [5.5, 0.58, 22.34], [0.03, 2.22, 22.52], [7.52, 0.42, 22.57], [8.31, 2.27, 22.65], [5.81, 2.99, 23.85], [4.93, 4.79, 24.09], [7.45, 3.24, 23.73], [8.08, 4.68, 24.22], [8.04, 7.35, 6.71], [7.44, 5.9, 7.22], [4.9, 7.31, 7.0], [5.82, 5.56, 7.11], [8.31, 10.15, 8.3], [7.52, 8.32, 8.39], [0.02, 10.07, 8.46], [5.5, 8.41, 8.64], [5.49, 5.79, 9.88], [10.03, 7.47, 10.04], [7.53, 5.68, 10.08], [8.29, 7.56, 10.18], [5.78, 8.14, 11.44], [5.02, 10.02, 11.6], [7.52, 8.22, 11.59], [8.0, 9.89, 11.76], [8.0, 7.28, 12.99], [7.52, 5.61, 13.15], [5.02, 7.41, 13.16], [5.79, 5.52, 13.32], [8.3, 10.17, 14.55], [7.53, 8.28, 14.71], [10.03, 10.08, 14.72], [5.49, 8.41, 14.88], [5.49, 5.79, 16.11], [10.03, 7.46, 16.27], [7.53, 5.67, 16.28], [8.3, 7.55, 16.44], [5.79, 8.13, 17.67], [5.02, 10.02, 17.83], [7.52, 8.22, 17.84], [8.0, 9.89, 18.0], [8.0, 7.28, 19.23], [7.52, 5.61, 19.4], [5.02, 7.41, 19.4], [5.79, 5.52, 19.56], [8.3, 10.17, 20.8], [7.53, 8.29, 20.97], [10.03, 10.07, 20.96], [5.49, 8.4, 21.11], [5.5, 5.79, 22.37], [0.01, 7.46, 22.53], [7.53, 5.73, 22.57], [8.32, 7.55, 22.72], [5.82, 8.17, 23.88], [5.0, 9.97, 24.01], [7.51, 8.33, 24.06], [8.01, 9.95, 24.24], [5.83, 3.75, 36.56], [2.79, 2.38, 36.31], [2.81, 2.61, 33.27], [5.79, 3.38, 33.42], [1.79, 5.65, 30.0], [2.82, 2.27, 30.05], [2.9, 2.38, 26.66], [5.89, 3.18, 26.97], [7.84, 7.94, 36.56], [4.8, 6.56, 36.31], [4.82, 6.79, 33.27], [7.79, 7.57, 33.42], [3.78, 9.87, 30.11], [4.82, 6.41, 29.71], [4.93, 6.74, 26.61], [7.95, 7.49, 26.67], [9.85, 1.66, 36.56], [6.81, 0.29, 36.31], [6.83, 0.52, 33.27], [9.8, 1.29, 33.42], [5.83, 3.56, 30.03], [6.81, 0.16, 29.83], [6.97, 0.32, 26.46], [9.98, 1.18, 26.81], [1.82, 5.84, 36.56], [8.82, 4.47, 36.31], [8.83, 4.7, 33.27], [1.77, 5.48, 33.42], [7.75, 7.78, 30.19], [8.89, 4.38, 29.91], [8.79, 4.63, 26.73], [2.07, 5.32, 26.35], [3.82, 10.03, 36.56], [0.79, 8.65, 36.31], [0.81, 8.88, 33.27], [3.78, 9.66, 33.42], [9.82, 1.49, 29.97], [0.76, 8.48, 30.01], [0.81, 8.73, 26.97], [3.81, 9.6, 26.94]], "largest_force_eV_per_A": 0.044}, "notes_on_the_results": {"warnings": ["Bi has few states at its Fermi level, which its faces, strain or doping can therefore move, and it's calculated without spin–orbit coupling."]}, "run_times": ["structure search with the learned potential PET-MAD and D3 (232 atoms): 886 s on 16 vCPUs (AMD EPYC).", "r²SCAN+rVV10 potentials and edges of a bulk crystal in our DFT code (16 atoms): 5 s on 16 vCPUs (AMD EPYC).", "HSE06 band edges of a bulk crystal in our DFT code (16 atoms): 12 s on 16 vCPUs (Intel Xeon).", "r²SCAN+rVV10 relaxation of a slab in our DFT code, 5 runs (40 to 232 atoms): 39 to 823 s each on 16 vCPUs (AMD EPYC, Intel Xeon).", "r²SCAN+rVV10 single point of a slab in our DFT code, 4 runs (192 to 232 atoms): 334 to 682 s each on 60 vCPUs (Intel Xeon).", "r²SCAN+rVV10 single point of a slab in our DFT code (40 atoms): 64 s on 16 vCPUs (AMD EPYC)."]}